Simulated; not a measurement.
{"property": "ideal shear strength", "host": "CuPd", "host_structure": "B2", "load": "shear on (1 1 2) along [-1 -1 1]", "series": ["Ideal strengths of B2 CuPd", "The ideal strength of B2 crystals in shear on (1 1 2) along [-1 -1 1]"], "definition": "The crystal's (1 1 2) planes, whose normal is z, are sheared evenly towards [-1 -1 1], which is x, with its atoms and the other five stresses relaxed. The ideal strength is the first peak of the true stress against the engineering strain, along a path that keeps the cell's periodicity and the symmetry that the load leaves. It is an upper bound for a crystal with no defects, and real ones usually fail far below it.", "method": "r²SCAN, PBEsol and RPBE each relaxed the crystal and followed its own path, in VASP 6.6.1 (a patched build), in a cell of 2 atoms with 5,488 k-points and Methfessel–Paxton smearing of 0.2 eV. All values are from plane waves to 600 eV and the PAW datasets Cu_GW and Pd_sv_GW. Stresses were corrected for the basis's Pulay stress. An optimiser of ours relaxed whatever the load's symmetry leaves free, until what was left should change the stress by about 1% or 0.02 GPa, though a point, even the peak, can be some 6% high where the crystal is about to give way. The highest point was then nudged, within that symmetry, and relaxed again more tightly. A fall of under 2% or 0.12 GPa isn't counted as a peak. The peak is the highest calculated point, so its strain can be off by half a step, and its stress can be about 2% low. The runs had no spin, and at the highest stress a start from parallel moments found no lower state. r²SCAN's path was tested near its highest stress, and further back if it was unstable there. The test took the phonons by finite displacements (Phonopy), at the 16 wavevectors of a supercell of 32 atoms with 162 k-points, and long waves in every direction from the elastic constants under that stress. It misses instabilities at other wavevectors, and any that has healed by that strain. Wavevectors are in the conventional cell's reciprocal vectors. There is no spin–orbit coupling, zero-point motion or temperature.", "known_errors": "On the cases calculated so far, the main method missed its check against published measurements, most of them taken from abstracts or at second hand: a crystal's lowest limit in shear differed from the stress at an indenter's first pop-in by 38% (1.9 GPa) at the median of 22 crystals, and was the higher in 12, and the order was right in 83% of the pairs whose measurements differ by over 30%. In a sample of cases, a finer k-mesh with less smearing moved most peaks by under 1%, but several metals' by up to 7%. Where a curve pauses, the mesh can also decide whether that pause counts as the first peak, and so change the value severalfold. Single points in a second code, our DFT code, on the same structures gave most peak stresses within 2%, and all over 1 GPa within 6%. A metal's first slope is less certain than its peak. ", "doubts": ["Some of these results are doubtful; see the notes after them."], "peak_stress_GPa": {"r2SCAN": 1.17, "PBEsol": 1.08, "RPBE": 0.87}, "agreement": "The methods span 0.3 GPa, or 29% of their mean size.", "strain_at_the_peak_percent": {"r2SCAN": 10.5, "PBEsol": 10.5, "RPBE": 10.5}, "how_the_path_ends": {"r2SCAN, PBEsol and RPBE": "The stress passes through a smooth peak."}, "earlier_instability": "In r²SCAN the path becomes unstable at about 4.2% strain and 0.88 GPa, which is 75% of its highest stress, by a soft phonon at q = (0, 0.5, 0.5). Beyond that the crystal would leave this path. It may fail there, or turn into a less symmetric form that carries more, which wasn't followed.", "peak_stress_over_modulus_under_this_load_r2SCAN": 0.043, "unstrained_crystal": {"space_group": "Pm-3m (221)", "conventional_cell_to_which_the_indices_refer": {"r2SCAN": {"a_ang": 2.98}, "PBEsol": {"a_ang": 2.961}, "RPBE": {"a_ang": 3.046}}, "modulus_under_this_load_from_the_elastic_constants_r2SCAN_GPa": 27.2, "the_same_from_a_parabola_through_the_path's_first_three_points_r2SCAN_GPa": 28.1, "structure_r2SCAN": {"cell_ang": [[-1.72, 2.107, 1.217], [-1.72, -2.107, 1.217], [1.72, 0.0, 2.433]], "atoms_ang": ["Cu 0.000 0.000 0.000", "Pd -0.860 0.000 2.433"]}}, "path_r2SCAN": {"columns": ["strain_percent", "stress_GPa", "energy_meV_per_atom", "volume_change_percent", "strain_along_z_percent", "the_Cu–Cu_bond_that_stretches_most_ang"], "rows": ["0.0 | 0.0 | 0.0 | 0.0 | 0.0 | 2.98", "1.4 | 0.36 | 0.2 | 0.0 | 0.4 | 3.007", "3.5 | 0.78 | 1.2 | 0.0 | 0.9 | 3.048", "4.4 | 0.9 | 1.8 | 0.0 | 1.2 | 3.066", "5.2 | 1.0 | 2.5 | 0.0 | 1.4 | 3.084", "6.1 | 1.06 | 3.3 | 0.1 | 1.7 | 3.101", "7.0 | 1.11 | 4.1 | 0.1 | 2.0 | 3.12", "7.9 | 1.13 | 4.9 | 0.1 | 2.2 | 3.138", "8.8 | 1.15 | 5.8 | 0.1 | 2.5 | 3.157", "9.6 | 1.16 | 6.5 | 0.1 | 2.8 | 3.175", "10.5 | 1.17 | 7.4 | 0.2 | 3.0 | 3.194", "12.2 | 1.17 | 9.0 | 0.2 | 3.5 | 3.231", "14.0 | 1.01 | 10.6 | 0.2 | 4.1 | 3.269"]}, "tests_of_stability_r2SCAN": {"columns": ["strain_percent", "lowest_phonon", "stiffness_of_the_softest_long_wave_GPa"], "rows": ["4.4 | 0.32i THz at q = (0, 0.5, 0.5) | 12.7", "5.2 | 0.70i THz at q = (0, 0.5, 0.5) | 11.0", "6.1 | 0.91i THz at q = (0, 0.5, 0.5) | 9.4", "7.9 | 1.18i THz at q = (0, 0.5, 0.5) | 7.3"]}, "path_PBEsol_strain_percent_and_stress_GPa": "0.0 0.0; 1.4 0.33; 3.5 0.7; 7.0 1.02; 8.8 1.08; 9.8 1.08; 10.5 1.08; 11.4 1.07; 12.2 0.99; 14.0 0.68", "path_RPBE_strain_percent_and_stress_GPa": "0.0 0.0; 1.4 0.26; 3.5 0.56; 7.0 0.82; 7.9 0.84; 8.8 0.86; 10.5 0.87; 11.4 0.87; 12.2 0.84; 14.0 0.67", "at_the_highest_stress_r2SCAN": {"space_group": "C2/m (12)", "stresses_xx_yy_zz_yz_xz_xy_GPa_tension_positive": [0.0, 0.0, 0.0, 0.0, 1.17, 0.0], "bonds_in_the_cell_with_their_lengths_unstrained_and_here_ang": ["1 Cu–Cu: 2.98 to 3.19", "1 Pd–Pd: 2.98 to 3.19", "6 Cu–Pd: 2.58 to 2.59", "2 Cu–Pd: 2.58 to 2.58", "2 Cu–Cu: 2.98 to 2.88", "2 Pd–Pd: 2.98 to 2.88"], "structure": {"cell_ang": [[-1.596, 2.045, 1.253], [-1.596, -2.045, 1.253], [1.979, 0.0, 2.507]], "atoms_ang": ["Cu 0.000 0.000 0.000", "Pd -0.606 0.000 2.507"]}}, "notes_on_the_results": {"doubts": ["The peak in r²SCAN, PBEsol and RPBE is under 1.5 GPa. The k-mesh can move a metal's stress by a few tenths of a GPa, so it is rough, and may be a ripple that hides a later peak."]}, "run_times": ["r²SCAN relaxation of the crystal, in VASP (2 atoms): 168 s on 16 vCPUs (AMD EPYC).", "r²SCAN relaxations along the path, in VASP, 2 runs (2 atoms): 1,082 to 1,217 s each on 16 vCPUs (AMD EPYC, Intel Xeon).", "r²SCAN single point at the peak, and a trial of moments, in VASP (2 atoms): 434 s on 16 vCPUs (AMD EPYC).", "r²SCAN phonons and stiffness of the unstrained crystal, in VASP (32 atoms): 3,199 s on 32 vCPUs (AMD EPYC).", "r²SCAN phonons and stiffness of the strained crystal, in VASP, 4 runs (32 atoms): 9,106 to 13,262 s each on 32 vCPUs (AMD EPYC).", "PBEsol relaxation of the crystal, in VASP (2 atoms): 34 s on 16 vCPUs (AMD EPYC).", "PBEsol relaxations along the path, in VASP (2 atoms): 1,193 s on 16 vCPUs (AMD EPYC).", "RPBE relaxation of the crystal, in VASP (2 atoms): 44 s on 16 vCPUs (AMD EPYC).", "RPBE relaxations along the path, in VASP (2 atoms): 840 s on 16 vCPUs (Intel Xeon)."]}